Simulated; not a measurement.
{"material": "P-4m2 AlInAs₂(100) [zincblende (110)] on Cm InGa₃N₄(010) [wurtzite (11-20)]", "family": "junctions of semiconductors and insulators", "design": {"substrate": "InGa3N4", "film": "AlInAs2", "fit": 1}, "method": "One abrupt interface between two stoichiometric slabs in vacuum, at 0 K, with the film strained to the substrate. Indices are on the axes of each space group's standard setting. Each crystal was relaxed beforehand in r²SCAN+rVV10 in VASP. The learned potential PET-MAD ranked its faces and endings, and with D3 chose the arrangement, and but for magnetic metals and some other magnets set the film's thinning and inner displacements and each slab's far face, which DFT holds as they are. r²SCAN+rVV10 in our DFT code (PAW, 480 eV, dipole correction) relaxed up to 6 Å on each side of the interface, and the same atoms of each slab alone, for up to three pairs of endings. The values are those of the pair with the highest work of separation less the cost of its two cuts, which is the potential's less what the bare slabs gain in DFT. Band edges are those of the unstrained bulk crystals in HSE06, plus any spin–orbit shift from r²SCAN in VASP, lined up by the atoms' potentials in each slab's middle, and followed to the interface along any field there.", "check_against_measurements": {"summary": "The valence offsets were compared with published measurements on 103 pairs, whatever face was measured, and the conduction offsets on 40, many of them derived from measured gaps. They were 0.91 and 0.93 eV off (root mean square). Half of the valence offsets were within 0.38 eV, but 19 missed by over 1 eV, and the worst by 3.9 eV. Sorted afterwards, those with a face that is said to be made neutral by a partly filled plane, or with a warning of a field, did no better than predicting no change, and those with a gap of over 6 eV were about 1.2 eV off. The work and the dipole are unchecked. About a fifth of the library was added after this comparison: most of its magnets, ordered alloys and semimetals, every crystal of over 24 atoms, and those with Pr, Nd or a noble gas.", "properties": {"valence offset": {"bar": "missed, with a mean error in a change of 0.92 eV, against a bar of 0.35 and 1.76 for predicting no change", "least_change_taken_as_resolved": "0.95 eV"}, "conduction offset": {"bar": "missed, with a mean error in a change of 0.70 eV, against a bar of 0.35 and 1.42 for predicting no change", "least_change_taken_as_resolved": "0.95 eV"}}}, "known_limit": "Our DFT code often warns that a k-mesh, which is shifted off Γ, lacks the crystal's symmetry. For 107 bulk crystals with that warning, the HSE06 gaps were within 0.1 eV of VASP's. Its effect on the slabs is untested.", "warnings": ["Under this face, AlInAs₂'s ordered cell has planes with unlike shares of In and Al, where a random alloy's are alike. So its bare levels and the values belong to this ordering and ending, and needn't be the alloy's.", "InGa₃N₄ is a small ordered cell, which stands for a crystal whose mixed atoms are usually disordered. Its gap and band edges may differ from a random one's by a few tenths of an eV.", "AlInAs₂ is a small ordered cell, which stands for a crystal whose mixed atoms are usually disordered. Its gap and band edges may differ from a random one's by a few tenths of an eV.", "Nothing tests how far the two crystals would react in time, or whether this interface could be grown. Other faces, endings or oxygen contents can give very different values."], "caution": "Some of these results are doubtful; see the notes after them.", "substrate": {"formula": "InGa3N4", "space_group": "Cm", "lattice_lengths_A": [12.058, 3.263, 5.677], "face": "(010)", "cells_in_the_ending": 1, "outer_planes_before_relaxing": "InGa₃N₄, InGa₃N₄ at 1.6 Å", "on_the_relaxed_bare_face": "each element's outermost atom lies at a depth of 0.0 Å for N, 0.1 Å for In and 0.4 Å for Ga", "hse06_gap_eV": 2.19, "r2scan_rvv10_gap_without_spin_orbit_coupling_eV": 1.36, "spin_orbit_coupling_included": true, "bare_ionisation_energy_eV": 6.17, "bare_electron_affinity_eV": 3.99}, "film": {"formula": "AlInAs2", "space_group": "P-4m2", "lattice_lengths_A": [4.14, 4.14, 5.898], "face": "(100)", "cells_in_the_ending": 1, "outer_planes_before_relaxing": "AlAs, InAs at 2.1 Å", "on_the_relaxed_bare_face": "each element's outermost atom lies at a depth of 0.0 Å for As, 0.7 Å for Al and 2.3 Å for In", "note": "The lattice lengths are the unstrained crystal's, and the bare levels the strained film's.", "hse06_gap_eV": 1.4, "r2scan_rvv10_gap_without_spin_orbit_coupling_eV": 1.22, "spin_orbit_coupling_included": true, "bare_ionisation_energy_eV": 5.44, "bare_electron_affinity_eV": 4.04}, "fit": "5 cells of AlInAs₂(100) on 2 of InGa₃N₄(010), with [001] along [001], in 121.1 Å² and 344 atoms; the film is strained by +3.1% and −3.8% in the plane and +1.0% along its normal", "values": {"valence_offset_eV": 1.04, "conduction_offset_eV": 0.25, "work_of_separation_J_per_m2": 1.56, "shortest_distance_across_A": 1.82, "interface_dipole_eV": 0.31, "alignment": "staggered (type II), with the lower conduction edge in InGa₃N₄ and the higher valence edge in AlInAs₂"}, "standard_errors": {}, "definitions": {"valence_offset_eV": "The film's valence edge less the substrate's.", "conduction_offset_eV": "The film's conduction edge less the substrate's.", "work_of_separation_J_per_m2": "The energy to part the interface into two relaxed slabs, with the film still strained.", "shortest_distance_across_A": "The shortest distance between an atom of the substrate and one of the film.", "interface_dipole_eV": "How far joining raises the film's levels against the substrate's, from where a common vacuum level puts them."}, "search": ["the learned potential PET-MAD, with D3's dispersion, relaxed 32 placings of 2 pairs of endings, and has a work of separation of 1.54 J/m² for this one", "InGa₃N₄ ends, before relaxing and in one cell of its face, in InGa₃N₄, InGa₃N₄ at 1.6 Å", "AlInAs₂ ends, before relaxing and in one cell of its face, in AlAs, InAs at 2.1 Å", "InGa₃N₄'s indices are on its ordered cell's axes, and its (010) is the (11-20) face of its parent wurtzite", "AlInAs₂'s indices are on its ordered cell's axes, and its (100) is the (110) face of its parent zincblende"], "other_endings": ["in the same DFT with AlInAs₂ ending in InAs, AlAs at 2.1 Å, which ranks 0.51 J/m² behind: valence offset +0.91 eV, conduction offset +0.12 eV, dipole +0.02 eV and work of separation 1.05 J/m², with a bare ionisation energy of 5.28 eV for AlInAs₂ and As–N nearest across (its joined cell's furthest atom, of As, moved 0.71 Å)"], "bonding": "shortest distance across 1.82 Å (Al–N, the film's atom first); contacts within 1.17 times their covalent radii and 0.7 Å of both atoms' shortest: Al–N 4.1 per nm² at 1.82–1.93 Å, As–N 0.8 per nm² at 2.01 Å, As–Ga 1.7 per nm² at 2.47–2.56 Å, Al–Ga 0.8 per nm² at 2.55 Å, As–In 1.7 per nm² at 2.56–2.64 Å", "structure": {"cell_A": [[5.677, 0.0, 0.0], [0.103, 21.331, 0.0], [0.0, 0.0, 60.48]], "symbols": "In Ga Ga Ga N N N N In Ga Ga Ga N N N N In Ga Ga Ga N N N N In Ga Ga Ga N N N N In Ga Ga Ga N N N N In Ga Ga Ga N N N N In Ga Ga Ga N N N N In Ga Ga Ga N N N N In Ga Ga Ga N N N N In Ga Ga Ga N N N N In Ga Ga Ga N N N N In Ga Ga Ga N N N N In Ga Ga Ga N N N N In Ga Ga Ga N N N N In Ga Ga Ga N N N N In Ga Ga Ga N N N N In Ga Ga Ga N N N N In Ga Ga Ga N N N N In Ga Ga Ga N N N N In Ga Ga Ga N N N N In Ga Ga Ga N N N N In Ga Ga Ga N N N N In Ga Ga Ga N N N N In Ga Ga Ga N N N N In Ga Ga Ga N N N N In Ga Ga Ga N N N N In Ga Ga Ga N N N N In Ga Ga Ga N N N N In As Al As In As Al As In As Al As In As Al As In As Al As In As Al As In As Al As In As Al As In As Al As In As Al As In As Al As In As Al As In As Al As In As Al As In As Al As In As Al As In As Al As In As Al As In As Al As In As Al As In As Al As In As Al As In As Al As In As Al As In As Al As In As Al As In As Al As In As Al As In As Al As In As Al As", "substrate_atoms": 224, "positions_from_the_learned_potential_A": [[2.76, 5.26, 7.24], [1.18, 2.55, 7.54], [2.69, 21.25, 7.51], [1.16, 7.87, 7.59], [2.9, 3.23, 7.3], [0.99, 0.77, 7.09], [2.8, 8.75, 7.43], [0.87, 6.09, 7.25], [5.63, 0.02, 8.76], [3.83, 8.04, 8.9], [5.7, 5.36, 8.83], [3.82, 2.66, 8.88], [5.69, 8.57, 8.96], [3.92, 6.1, 8.79], [0.02, 3.35, 8.89], [3.65, 0.7, 8.91], [2.88, 5.35, 10.49], [0.97, 2.7, 10.56], [2.79, 0.01, 10.55], [0.98, 7.96, 10.57], [2.87, 3.22, 10.54], [1.02, 0.77, 10.47], [2.85, 8.67, 10.55], [0.86, 6.0, 10.51], [0.0, 0.0, 12.15], [3.82, 8.04, 12.15], [5.67, 5.35, 12.15], [3.78, 2.62, 12.15], [0.04, 8.54, 12.15], [3.91, 6.12, 12.15], [5.66, 3.35, 12.15], [3.67, 0.67, 12.15], [2.87, 5.33, 13.78], [0.95, 2.71, 13.78], [2.81, 0.02, 13.78], [0.97, 7.96, 13.78], [2.86, 3.21, 13.78], [1.05, 0.78, 13.78], [2.85, 8.68, 13.78], [0.86, 6.0, 13.78], [0.0, 0.0, 15.42], [3.82, 8.04, 15.42], [5.67, 5.35, 15.42], [3.78, 2.62, 15.42], [0.04, 8.54, 15.42], [3.91, 6.12, 15.42], [5.66, 3.35, 15.42], [3.67, 0.67, 15.42], [2.87, 5.33, 17.05], [0.95, 2.71, 17.05], [2.81, 0.02, 17.05], [0.97, 7.96, 17.05], [2.86, 3.21, 17.05], [1.05, 0.78, 17.05], [2.85, 8.68, 17.05], [0.86, 6.0, 17.05], [0.0, 0.0, 18.68], [3.82, 8.04, 18.68], [5.67, 5.35, 18.68], [3.78, 2.62, 18.68], [0.04, 8.54, 18.68], [3.91, 6.12, 18.68], [5.66, 3.35, 18.68], [3.67, 0.67, 18.68], [2.87, 5.33, 20.31], [0.95, 2.71, 20.31], [2.81, 0.02, 20.31], [0.97, 7.96, 20.31], [2.86, 3.21, 20.31], [1.05, 0.78, 20.31], [2.85, 8.68, 20.31], [0.86, 6.0, 20.31], [0.0, 0.0, 21.94], [3.82, 8.04, 21.94], [5.67, 5.35, 21.94], [3.78, 2.62, 21.94], [0.04, 8.54, 21.94], [3.91, 6.12, 21.94], [5.66, 3.35, 21.94], [3.67, 0.67, 21.94], [2.87, 5.33, 23.58], [0.95, 2.71, 23.58], [2.81, 0.02, 23.58], [0.97, 7.96, 23.58], [2.86, 3.21, 23.58], [1.05, 0.78, 23.58], [2.85, 8.68, 23.58], [0.86, 6.0, 23.58], [0.03, 0.02, 25.24], [3.8, 8.02, 25.18], [5.66, 5.34, 25.2], [3.76, 2.64, 25.19], [5.68, 8.55, 25.16], [3.88, 6.09, 25.3], [5.63, 3.34, 25.14], [3.7, 0.67, 25.21], [2.86, 5.32, 27.0], [0.86, 2.69, 26.79], [2.88, 0.01, 26.83], [0.91, 7.96, 26.75], [2.73, 3.2, 26.79], [1.11, 0.75, 26.87], [2.81, 8.7, 26.8], [0.85, 6.01, 26.84], [0.24, 0.32, 28.75], [3.78, 8.05, 28.45], [5.64, 5.2, 28.39], [3.7, 2.52, 28.32], [5.62, 8.66, 28.32], [3.94, 6.07, 28.74], [5.37, 3.35, 28.18], [3.8, 0.54, 28.5], [2.82, 15.93, 7.24], [1.23, 13.22, 7.54], [2.64, 10.59, 7.51], [1.21, 18.54, 7.59], [2.95, 13.89, 7.3], [1.04, 11.44, 7.09], [2.85, 19.41, 7.43], [0.92, 16.76, 7.25], [5.68, 10.68, 8.76], [3.88, 18.7, 8.9], [5.75, 16.03, 8.83], [3.87, 13.32, 8.88], [5.74, 19.24, 8.96], [3.98, 16.77, 8.79], [0.07, 14.01, 8.89], [3.7, 11.37, 8.91], [2.93, 16.01, 10.49], [1.02, 13.37, 10.56], [2.84, 10.68, 10.55], [1.03, 18.62, 10.57], [2.92, 13.88, 10.54], [1.07, 11.43, 10.47], [2.9, 19.33, 10.55], [0.91, 16.66, 10.51], [0.05, 10.67, 12.15], [3.87, 18.71, 12.15], [5.73, 16.02, 12.15], [3.83, 13.29, 12.15], [0.09, 19.21, 12.15], [3.97, 16.78, 12.15], [5.71, 14.01, 12.15], [3.72, 11.33, 12.15], [2.92, 16.0, 13.78], [1.0, 13.38, 13.78], [2.86, 10.69, 13.78], [1.02, 18.62, 13.78], [2.91, 13.87, 13.78], [1.1, 11.45, 13.78], [2.9, 19.34, 13.78], [0.91, 16.67, 13.78], [0.05, 10.67, 15.42], [3.87, 18.71, 15.42], [5.73, 16.02, 15.42], [3.83, 13.29, 15.42], [0.09, 19.21, 15.42], [3.97, 16.78, 15.42], [5.71, 14.01, 15.42], [3.72, 11.33, 15.42], [2.92, 16.0, 17.05], [1.0, 13.38, 17.05], [2.86, 10.69, 17.05], [1.02, 18.62, 17.05], [2.91, 13.87, 17.05], [1.1, 11.45, 17.05], [2.9, 19.34, 17.05], [0.91, 16.67, 17.05], [0.05, 10.67, 18.68], [3.87, 18.71, 18.68], [5.73, 16.02, 18.68], [3.83, 13.29, 18.68], [0.09, 19.21, 18.68], [3.97, 16.78, 18.68], [5.71, 14.01, 18.68], [3.72, 11.33, 18.68], [2.92, 16.0, 20.31], [1.0, 13.38, 20.31], [2.86, 10.69, 20.31], [1.02, 18.62, 20.31], [2.91, 13.87, 20.31], [1.1, 11.45, 20.31], [2.9, 19.34, 20.31], [0.91, 16.67, 20.31], [0.05, 10.67, 21.94], [3.87, 18.71, 21.94], [5.73, 16.02, 21.94], [3.83, 13.29, 21.94], [0.09, 19.21, 21.94], [3.97, 16.78, 21.94], [5.71, 14.01, 21.94], [3.72, 11.33, 21.94], [2.92, 16.0, 23.58], [1.0, 13.38, 23.58], [2.86, 10.69, 23.58], [1.02, 18.62, 23.58], [2.91, 13.87, 23.58], [1.1, 11.45, 23.58], [2.9, 19.34, 23.58], [0.91, 16.67, 23.58], [5.7, 10.67, 25.23], [3.94, 18.7, 25.14], [0.08, 16.02, 25.21], [3.82, 13.31, 25.14], [0.16, 19.21, 25.23], [3.99, 16.78, 25.25], [5.67, 14.03, 25.11], [3.69, 11.35, 25.27], [3.0, 16.08, 26.97], [0.9, 13.38, 26.72], [2.77, 10.71, 26.89], [1.17, 18.67, 26.82], [2.73, 13.99, 26.63], [1.01, 11.46, 26.92], [3.07, 19.33, 26.84], [0.98, 16.73, 26.88], [5.62, 10.86, 28.65], [4.22, 18.74, 28.3], [0.17, 15.85, 28.44], [3.77, 13.4, 28.05], [0.38, 19.4, 28.51], [4.17, 16.87, 28.69], [5.44, 14.08, 28.07], [3.59, 11.58, 28.57], [5.26, 1.92, 52.77], [3.94, 4.06, 53.39], [2.87, 4.06, 51.18], [1.58, 1.93, 51.12], [5.68, 1.92, 49.0], [4.15, 4.06, 49.04], [2.87, 4.06, 46.94], [1.58, 1.93, 46.94], [0.02, 1.92, 44.85], [4.18, 4.06, 44.85], [2.87, 4.06, 42.76], [1.58, 1.93, 42.76], [0.02, 1.92, 40.67], [4.18, 4.06, 40.67], [2.87, 4.06, 38.58], [1.58, 1.93, 38.58], [0.02, 1.92, 36.49], [4.18, 4.06, 36.49], [2.87, 4.01, 34.4], [1.57, 1.92, 34.37], [0.07, 2.08, 32.22], [4.06, 4.11, 32.25], [3.39, 5.8, 30.49], [1.67, 2.02, 30.19], [5.28, 6.19, 52.77], [3.96, 8.32, 53.39], [2.89, 8.32, 51.18], [1.6, 6.19, 51.12], [5.7, 6.19, 49.0], [4.17, 8.33, 49.04], [2.89, 8.32, 46.94], [1.6, 6.19, 46.94], [0.04, 6.19, 44.85], [4.2, 8.33, 44.85], [2.89, 8.32, 42.76], [1.6, 6.19, 42.76], [0.04, 6.19, 40.67], [4.2, 8.33, 40.67], [2.89, 8.32, 38.58], [1.6, 6.19, 38.58], [0.04, 6.19, 36.49], [4.2, 8.33, 36.49], [2.87, 8.31, 34.42], [1.69, 6.16, 34.54], [5.58, 6.21, 32.74], [3.91, 8.15, 32.23], [1.32, 8.32, 29.56], [1.07, 6.08, 30.41], [5.3, 10.45, 52.77], [3.98, 12.59, 53.39], [2.91, 12.59, 51.18], [1.62, 10.46, 51.12], [5.72, 10.45, 49.0], [4.19, 12.59, 49.04], [2.91, 12.59, 46.94], [1.62, 10.46, 46.94], [0.06, 10.46, 44.85], [4.22, 12.6, 44.85], [2.91, 12.59, 42.76], [1.62, 10.46, 42.76], [0.06, 10.46, 40.67], [4.22, 12.6, 40.67], [2.91, 12.59, 38.58], [1.62, 10.46, 38.58], [0.06, 10.46, 36.49], [4.22, 12.6, 36.49], [2.87, 12.64, 34.4], [1.61, 10.46, 34.44], [5.37, 10.29, 32.66], [4.2, 12.62, 32.3], [2.91, 12.11, 30.26], [1.36, 10.42, 30.73], [5.32, 14.72, 52.77], [4.0, 16.86, 53.39], [2.93, 16.86, 51.18], [1.64, 14.73, 51.12], [5.74, 14.72, 49.0], [4.21, 16.86, 49.04], [2.93, 16.86, 46.94], [1.64, 14.72, 46.94], [0.08, 14.72, 44.85], [4.24, 16.86, 44.85], [2.93, 16.86, 42.76], [1.64, 14.72, 42.76], [0.08, 14.72, 40.67], [4.24, 16.86, 40.67], [2.93, 16.86, 38.58], [1.64, 14.72, 38.58], [0.08, 14.72, 36.49], [4.24, 16.86, 36.49], [3.0, 16.86, 34.37], [1.63, 14.76, 34.36], [0.21, 14.68, 32.16], [4.4, 16.92, 32.31], [3.15, 16.75, 30.24], [1.88, 14.72, 30.08], [5.34, 18.99, 52.77], [4.02, 21.12, 53.39], [2.95, 21.12, 51.18], [1.66, 18.99, 51.12], [5.76, 18.98, 49.0], [4.23, 21.12, 49.04], [2.95, 21.12, 46.94], [1.67, 18.99, 46.94], [0.1, 18.99, 44.85], [4.26, 21.13, 44.85], [2.95, 21.12, 42.76], [1.67, 18.99, 42.76], [0.1, 18.99, 40.67], [4.26, 21.13, 40.67], [2.95, 21.12, 38.58], [1.67, 18.99, 38.58], [0.1, 18.99, 36.49], [4.26, 21.13, 36.49], [3.02, 21.15, 34.34], [1.75, 19.01, 34.39], [0.28, 19.05, 32.25], [4.39, 21.16, 32.23], [2.98, 0.04, 30.15], [1.73, 19.03, 29.94]], "relaxed_positions_A": [[2.76, 5.26, 7.24], [1.18, 2.55, 7.54], [2.69, 21.25, 7.51], [1.16, 7.87, 7.59], [2.9, 3.23, 7.3], [0.99, 0.77, 7.09], [2.8, 8.75, 7.43], [0.87, 6.09, 7.25], [5.63, 0.02, 8.76], [3.83, 8.04, 8.9], [5.7, 5.36, 8.83], [3.82, 2.66, 8.88], [5.69, 8.57, 8.96], [3.92, 6.1, 8.79], [0.02, 3.35, 8.89], [3.65, 0.7, 8.91], [2.88, 5.35, 10.49], [0.97, 2.7, 10.56], [2.79, 0.01, 10.55], [0.98, 7.96, 10.57], [2.87, 3.22, 10.54], [1.02, 0.77, 10.47], [2.85, 8.67, 10.55], [0.86, 6.0, 10.51], [0.0, 0.0, 12.15], [3.82, 8.04, 12.15], [5.67, 5.35, 12.15], [3.78, 2.62, 12.15], [0.04, 8.54, 12.15], [3.91, 6.12, 12.15], [5.66, 3.35, 12.15], [3.67, 0.67, 12.15], [2.87, 5.33, 13.78], [0.95, 2.71, 13.78], [2.81, 0.02, 13.78], [0.97, 7.96, 13.78], [2.86, 3.21, 13.78], [1.05, 0.78, 13.78], [2.85, 8.68, 13.78], [0.86, 6.0, 13.78], [0.0, 0.0, 15.42], [3.82, 8.04, 15.42], [5.67, 5.35, 15.42], [3.78, 2.62, 15.42], [0.04, 8.54, 15.42], [3.91, 6.12, 15.42], [5.66, 3.35, 15.42], [3.67, 0.67, 15.42], [2.87, 5.33, 17.05], [0.95, 2.71, 17.05], [2.81, 0.02, 17.05], [0.97, 7.96, 17.05], [2.86, 3.21, 17.05], [1.05, 0.78, 17.05], [2.85, 8.68, 17.05], [0.86, 6.0, 17.05], [0.0, 0.0, 18.68], [3.82, 8.04, 18.68], [5.67, 5.35, 18.68], [3.78, 2.62, 18.68], [0.04, 8.54, 18.68], [3.91, 6.12, 18.68], [5.66, 3.35, 18.68], [3.67, 0.67, 18.68], [2.87, 5.33, 20.31], [0.95, 2.71, 20.31], [2.81, 0.02, 20.31], [0.97, 7.96, 20.31], [2.86, 3.21, 20.31], [1.05, 0.78, 20.31], [2.85, 8.68, 20.31], [0.86, 6.0, 20.31], [0.0, 0.0, 21.94], [3.82, 8.04, 21.94], [5.67, 5.35, 21.94], [3.78, 2.62, 21.94], [0.04, 8.54, 21.94], [3.91, 6.12, 21.94], [5.66, 3.35, 21.94], [3.67, 0.67, 21.94], [2.87, 5.33, 23.58], [0.95, 2.71, 23.58], [2.81, 0.02, 23.58], [0.97, 7.96, 23.58], [2.86, 3.21, 23.58], [1.05, 0.78, 23.58], [2.85, 8.68, 23.58], [0.86, 6.0, 23.58], [0.03, 0.02, 25.25], [3.79, 8.03, 25.2], [5.66, 5.34, 25.2], [3.76, 2.64, 25.18], [5.68, 8.54, 25.15], [3.88, 6.08, 25.28], [5.63, 3.33, 25.13], [3.69, 0.67, 25.21], [2.86, 5.34, 26.99], [0.87, 2.7, 26.77], [2.88, 0.01, 26.84], [0.91, 7.96, 26.77], [2.73, 3.21, 26.77], [1.11, 0.75, 26.88], [2.81, 8.68, 26.75], [0.84, 6.0, 26.83], [0.23, 0.37, 28.76], [3.74, 8.06, 28.57], [5.64, 5.21, 28.4], [3.71, 2.53, 28.28], [5.65, 8.6, 28.35], [3.91, 5.97, 28.75], [5.39, 3.35, 28.15], [3.78, 0.55, 28.52], [2.82, 15.93, 7.24], [1.23, 13.22, 7.54], [2.64, 10.59, 7.51], [1.21, 18.54, 7.59], [2.95, 13.89, 7.3], [1.04, 11.44, 7.09], [2.85, 19.41, 7.43], [0.92, 16.76, 7.25], [5.68, 10.68, 8.76], [3.88, 18.7, 8.9], [5.75, 16.03, 8.83], [3.87, 13.32, 8.88], [5.74, 19.24, 8.96], [3.98, 16.77, 8.79], [0.07, 14.01, 8.89], [3.7, 11.37, 8.91], [2.93, 16.01, 10.49], [1.02, 13.37, 10.56], [2.84, 10.68, 10.55], [1.03, 18.62, 10.57], [2.92, 13.88, 10.54], [1.07, 11.43, 10.47], [2.9, 19.33, 10.55], [0.91, 16.66, 10.51], [0.05, 10.67, 12.15], [3.87, 18.71, 12.15], [5.73, 16.02, 12.15], [3.83, 13.29, 12.15], [0.09, 19.21, 12.15], [3.97, 16.78, 12.15], [5.71, 14.01, 12.15], [3.72, 11.33, 12.15], [2.92, 16.0, 13.78], [1.0, 13.38, 13.78], [2.86, 10.69, 13.78], [1.02, 18.62, 13.78], [2.91, 13.87, 13.78], [1.1, 11.45, 13.78], [2.9, 19.34, 13.78], [0.91, 16.67, 13.78], [0.05, 10.67, 15.42], [3.87, 18.71, 15.42], [5.73, 16.02, 15.42], [3.83, 13.29, 15.42], [0.09, 19.21, 15.42], [3.97, 16.78, 15.42], [5.71, 14.01, 15.42], [3.72, 11.33, 15.42], [2.92, 16.0, 17.05], [1.0, 13.38, 17.05], [2.86, 10.69, 17.05], [1.02, 18.62, 17.05], [2.91, 13.87, 17.05], [1.1, 11.45, 17.05], [2.9, 19.34, 17.05], [0.91, 16.67, 17.05], [0.05, 10.67, 18.68], [3.87, 18.71, 18.68], [5.73, 16.02, 18.68], [3.83, 13.29, 18.68], [0.09, 19.21, 18.68], [3.97, 16.78, 18.68], [5.71, 14.01, 18.68], [3.72, 11.33, 18.68], [2.92, 16.0, 20.31], [1.0, 13.38, 20.31], [2.86, 10.69, 20.31], [1.02, 18.62, 20.31], [2.91, 13.87, 20.31], [1.1, 11.45, 20.31], [2.9, 19.34, 20.31], [0.91, 16.67, 20.31], [0.05, 10.67, 21.94], [3.87, 18.71, 21.94], [5.73, 16.02, 21.94], [3.83, 13.29, 21.94], [0.09, 19.21, 21.94], [3.97, 16.78, 21.94], [5.71, 14.01, 21.94], [3.72, 11.33, 21.94], [2.92, 16.0, 23.58], [1.0, 13.38, 23.58], [2.86, 10.69, 23.58], [1.02, 18.62, 23.58], [2.91, 13.87, 23.58], [1.1, 11.45, 23.58], [2.9, 19.34, 23.58], [0.91, 16.67, 23.58], [5.7, 10.66, 25.23], [3.94, 18.69, 25.15], [0.08, 16.02, 25.23], [3.81, 13.31, 25.15], [0.17, 19.22, 25.23], [3.98, 16.77, 25.26], [5.67, 14.03, 25.1], [3.69, 11.36, 25.26], [3.01, 16.07, 27.0], [0.89, 13.37, 26.73], [2.77, 10.66, 26.88], [1.18, 18.67, 26.83], [2.72, 13.98, 26.65], [1.01, 11.45, 26.93], [3.08, 19.34, 26.84], [0.98, 16.74, 26.88], [5.62, 10.78, 28.65], [4.25, 18.74, 28.28], [0.18, 15.85, 28.46], [3.77, 13.36, 28.06], [0.4, 19.43, 28.53], [4.17, 16.88, 28.71], [5.42, 14.09, 28.04], [3.59, 11.54, 28.58], [5.22, 2.0, 52.83], [3.9, 4.14, 53.45], [2.82, 4.14, 51.24], [1.54, 2.01, 51.18], [5.64, 2.0, 49.07], [4.11, 4.14, 49.1], [2.83, 4.14, 47.0], [1.54, 2.01, 47.0], [-0.03, 2.0, 44.91], [4.13, 4.15, 44.91], [2.83, 4.14, 42.82], [1.54, 2.01, 42.82], [-0.03, 2.0, 40.73], [4.13, 4.15, 40.73], [2.83, 4.14, 38.64], [1.54, 2.01, 38.64], [-0.03, 2.0, 36.55], [4.13, 4.15, 36.55], [2.79, 4.1, 34.46], [1.53, 1.97, 34.44], [0.04, 2.12, 32.28], [4.04, 4.15, 32.34], [3.28, 5.46, 30.38], [1.65, 2.03, 30.24], [5.24, 6.27, 52.83], [3.92, 8.41, 53.45], [2.85, 8.41, 51.24], [1.56, 6.28, 51.18], [5.66, 6.27, 49.07], [4.13, 8.41, 49.1], [2.85, 8.4, 47.0], [1.56, 6.27, 47.0], [-0.0, 6.27, 44.91], [4.16, 8.41, 44.91], [2.85, 8.4, 42.82], [1.56, 6.27, 42.82], [-0.0, 6.27, 40.73], [4.16, 8.41, 40.73], [2.85, 8.4, 38.64], [1.56, 6.27, 38.64], [-0.0, 6.27, 36.55], [4.16, 8.41, 36.55], [2.84, 8.4, 34.48], [1.6, 6.25, 34.55], [5.48, 6.36, 32.72], [3.85, 8.34, 32.29], [1.42, 8.32, 29.59], [1.04, 6.07, 30.45], [5.26, 10.54, 52.83], [3.94, 12.67, 53.45], [2.87, 12.67, 51.24], [1.58, 10.54, 51.18], [5.68, 10.53, 49.07], [4.15, 12.67, 49.1], [2.87, 12.67, 47.0], [1.58, 10.54, 47.0], [0.02, 10.54, 44.91], [4.18, 12.68, 44.91], [2.87, 12.67, 42.82], [1.58, 10.54, 42.82], [0.02, 10.54, 40.73], [4.18, 12.68, 40.73], [2.87, 12.67, 38.64], [1.58, 10.54, 38.64], [0.02, 10.54, 36.55], [4.18, 12.68, 36.55], [2.83, 12.73, 34.45], [1.59, 10.56, 34.53], [5.33, 10.42, 32.78], [4.11, 12.72, 32.32], [2.93, 11.97, 30.28], [1.27, 10.42, 30.81], [5.28, 14.8, 52.83], [3.96, 16.94, 53.45], [2.89, 16.94, 51.24], [1.6, 14.81, 51.18], [5.7, 14.8, 49.07], [4.17, 16.94, 49.1], [2.89, 16.94, 47.0], [1.6, 14.81, 47.0], [0.04, 14.8, 44.91], [4.2, 16.94, 44.91], [2.89, 16.94, 42.82], [1.6, 14.81, 42.82], [0.04, 14.8, 40.73], [4.2, 16.94, 40.73], [2.89, 16.94, 38.64], [1.6, 14.81, 38.64], [0.04, 14.8, 36.55], [4.2, 16.94, 36.55], [2.96, 16.93, 34.42], [1.58, 14.86, 34.42], [0.16, 14.75, 32.2], [4.36, 16.99, 32.35], [3.13, 16.8, 30.26], [1.82, 14.8, 30.12], [5.3, 19.07, 52.83], [3.98, 21.2, 53.45], [2.91, 21.2, 51.24], [1.62, 19.07, 51.18], [5.72, 19.07, 49.07], [4.19, 21.21, 49.1], [2.91, 21.2, 47.0], [1.62, 19.07, 47.0], [0.06, 19.07, 44.91], [4.22, 21.21, 44.91], [2.91, 21.2, 42.82], [1.62, 19.07, 42.82], [0.06, 19.07, 40.73], [4.22, 21.21, 40.73], [2.91, 21.2, 38.64], [1.62, 19.07, 38.64], [0.06, 19.07, 36.55], [4.22, 21.21, 36.55], [2.98, 21.21, 34.4], [1.71, 19.08, 34.45], [0.25, 19.1, 32.31], [4.36, 21.2, 32.28], [2.98, 0.06, 30.17], [1.71, 19.07, 30.0]], "largest_force_eV_per_A": 0.065}, "notes_on_the_results": {"warnings": ["The joined cell has rearranged, moving an atom of Al in AlInAs₂ by 1.6 Å, and another search could end elsewhere."]}, "run_times": ["structure search with the learned potential PET-MAD and D3 (344 atoms): 878 s on 16 vCPUs (AMD EPYC).", "r²SCAN+rVV10 potentials and edges of a bulk crystal in our DFT code, 2 runs (4 to 8 atoms): 4 to 13 s each on 16 vCPUs (AMD EPYC).", "HSE06 band edges of a bulk crystal in our DFT code, 2 runs (4 to 8 atoms): 7 to 9 s each on 16 vCPUs (AMD EPYC, Intel Xeon).", "r²SCAN+rVV10 relaxation of a slab in our DFT code, 4 runs (344 atoms): 2,112 to 3,889 s each on 60 vCPUs (Intel Xeon).", "r²SCAN+rVV10 single point of a slab in our DFT code, 2 runs (344 atoms): 639 to 1,227 s each on 60 vCPUs (Intel Xeon).", "r²SCAN+rVV10 relaxation of a slab in our DFT code, 3 runs (120 to 224 atoms): 178 to 733 s each on 16 vCPUs (AMD EPYC, Intel Xeon).", "r²SCAN+rVV10 single point of a slab in our DFT code, 3 runs (120 to 224 atoms): 137 to 481 s each on 16 vCPUs (AMD EPYC)."]}